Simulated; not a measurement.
{"series": "Ordered monolayers: R = phenyl; bare Cu(111); 4.55 molecules per nm²", "what_changes": "the head", "about": "These values are gathered from the members' own records, and the series may have further members that aren't given here. A pair of members is compared in the methods that have both. The methods disagree on it if two put it in opposite orders, each by more than any stated margin, and it's otherwise too close to tell if one is within that margin. Signs are counted likewise. A percentage is null where the mean size is within the margin. Agreement between methods doesn't show that they're right.", "quantities": [{"quantity": "the energy of the equation, per molecule, in eV", "methods_and_checks": ["Plane-wave PAW DFT in VASP 6.6.1, at 0 K with no vibrations. rev-vdW-DF2 relaxed the structures, and r²SCAN+rVV10, optB88-vdW and BEEF-vdW are single points on those. These calculations missed our marks against measured monolayers, as their changes of work function are off by 69 to 87%, mostly too negative, and their energies are unchecked. A second, harder search of 55 random layers found a packing over 0.1 eV lower for 3 of them, by up to 0.3 eV (16%). It moved their changes of work function, which depend strongly on the packing, by about 0.14 eV (12%) on average, and by up to 1.6 eV."], "members": [{"member": "R–COOH → RCOO* + ½ H₂", "rev-vdW-DF2": -1.0, "r²SCAN+rVV10": -1.25, "optB88-vdW": -1.24, "BEEF-vdW": -0.72}, {"member": "R–C≡CH → RCC* + ½ H₂", "rev-vdW-DF2": -1.05, "r²SCAN+rVV10": -1.33, "optB88-vdW": -1.15, "BEEF-vdW": -0.57}, {"member": "R–NH₂ → RNH₂*", "note": "Not every molecule has a bond to the face, going by distances.", "rev-vdW-DF2": -0.84, "r²SCAN+rVV10": -0.97, "optB88-vdW": -1.0, "BEEF-vdW": -0.5}, {"member": "R–OH → RO* + ½ H₂", "rev-vdW-DF2": -0.55, "r²SCAN+rVV10": -0.75, "optB88-vdW": -0.74, "BEEF-vdW": -0.23}, {"member": "R–PO(OH)₂ → RPO₃* + H₂", "rev-vdW-DF2": -1.06, "r²SCAN+rVV10": -1.42, "optB88-vdW": -1.38, "BEEF-vdW": -0.57}, {"member": "R–PO(OH)₂ → RPO₃H* + ½ H₂", "rev-vdW-DF2": -1.65, "r²SCAN+rVV10": -1.99, "optB88-vdW": -1.92, "BEEF-vdW": -1.01}, {"member": "R–SH → RS* + ½ H₂", "rev-vdW-DF2": -1.34, "r²SCAN+rVV10": -1.59, "optB88-vdW": -1.45, "BEEF-vdW": -0.84}, {"member": "R–SO₃H → RSO₃* + ½ H₂", "rev-vdW-DF2": -1.25, "r²SCAN+rVV10": -1.62, "optB88-vdW": -1.52, "BEEF-vdW": -0.84}], "agreement": {"margin": 0.1, "all methods": {"on_each_member's_sign": {"agree": 8, "disagree": 0}, "on_each_pair's_order": {"agree": 21, "disagree": 1, "too_close_to_tell": 6}}, "r²SCAN+rVV10 against rev-vdW-DF2": {"on_each_member's_sign": {"agree": 8, "disagree": 0}, "on_each_pair's_order": {"agree": 24, "disagree": 0, "too_close_to_tell": 4}, "mean_difference": -0.273, "mean_absolute_difference_as_percent_of_the_mean_size": 24.9, "mean_absolute_difference_in_changes_between_members_as_percent_of_their_mean_size": 25.4}, "optB88-vdW against rev-vdW-DF2": {"on_each_member's_sign": {"agree": 8, "disagree": 0}, "on_each_pair's_order": {"agree": 23, "disagree": 0, "too_close_to_tell": 5}, "mean_difference": -0.207, "mean_absolute_difference_as_percent_of_the_mean_size": 19.0, "mean_absolute_difference_in_changes_between_members_as_percent_of_their_mean_size": 24.8}, "BEEF-vdW against rev-vdW-DF2": {"on_each_member's_sign": {"agree": 8, "disagree": 0}, "on_each_pair's_order": {"agree": 22, "disagree": 0, "too_close_to_tell": 6}, "mean_difference": 0.433, "mean_absolute_difference_as_percent_of_the_mean_size": 39.6, "mean_absolute_difference_in_changes_between_members_as_percent_of_their_mean_size": 35.9}}}, {"quantity": "the change of work function, in eV", "methods_and_checks": ["Plane-wave PAW DFT in VASP 6.6.1, at 0 K with no vibrations. rev-vdW-DF2 relaxed the structures, and r²SCAN+rVV10, optB88-vdW and BEEF-vdW are single points on those. These calculations missed our marks against measured monolayers, as their changes of work function are off by 69 to 87%, mostly too negative, and their energies are unchecked. A second, harder search of 55 random layers found a packing over 0.1 eV lower for 3 of them, by up to 0.3 eV (16%). It moved their changes of work function, which depend strongly on the packing, by about 0.14 eV (12%) on average, and by up to 1.6 eV."], "members": [{"member": "R–COOH → RCOO* + ½ H₂", "rev-vdW-DF2": -1.36, "r²SCAN+rVV10": -1.43, "optB88-vdW": -1.35, "BEEF-vdW": -1.2}, {"member": "R–C≡CH → RCC* + ½ H₂", "rev-vdW-DF2": -1.8, "r²SCAN+rVV10": -1.88, "optB88-vdW": -1.72, "BEEF-vdW": -1.64}, {"member": "R–NH₂ → RNH₂*", "note": "Not every molecule has a bond to the face, going by distances.", "rev-vdW-DF2": -1.42, "r²SCAN+rVV10": -1.47, "optB88-vdW": -1.4, "BEEF-vdW": -1.33}, {"member": "R–OH → RO* + ½ H₂", "rev-vdW-DF2": -0.86, "r²SCAN+rVV10": -0.86, "optB88-vdW": -0.82, "BEEF-vdW": -0.7}, {"member": "R–PO(OH)₂ → RPO₃* + H₂", "rev-vdW-DF2": -1.28, "r²SCAN+rVV10": -1.31, "optB88-vdW": -1.21, "BEEF-vdW": -1.07}, {"member": "R–PO(OH)₂ → RPO₃H* + ½ H₂", "rev-vdW-DF2": -1.2, "r²SCAN+rVV10": -1.25, "optB88-vdW": -1.14, "BEEF-vdW": -1.02}, {"member": "R–SH → RS* + ½ H₂", "rev-vdW-DF2": -1.31, "r²SCAN+rVV10": -1.36, "optB88-vdW": -1.23, "BEEF-vdW": -1.11}, {"member": "R–SO₃H → RSO₃* + ½ H₂", "rev-vdW-DF2": -2.24, "r²SCAN+rVV10": -2.33, "optB88-vdW": -2.15, "BEEF-vdW": -2.06}], "agreement": {"margin": 0.3, "all methods": {"on_each_member's_sign": {"agree": 8, "disagree": 0}, "on_each_pair's_order": {"agree": 18, "disagree": 0, "too_close_to_tell": 10}}, "r²SCAN+rVV10 against rev-vdW-DF2": {"on_each_member's_sign": {"agree": 8, "disagree": 0}, "on_each_pair's_order": {"agree": 18, "disagree": 0, "too_close_to_tell": 10}, "mean_difference": -0.0525, "mean_absolute_difference_as_percent_of_the_mean_size": 3.7, "mean_absolute_difference_in_changes_between_members_as_percent_of_their_mean_size": 7.2}, "optB88-vdW against rev-vdW-DF2": {"on_each_member's_sign": {"agree": 8, "disagree": 0}, "on_each_pair's_order": {"agree": 18, "disagree": 0, "too_close_to_tell": 10}, "mean_difference": 0.0563, "mean_absolute_difference_as_percent_of_the_mean_size": 3.9, "mean_absolute_difference_in_changes_between_members_as_percent_of_their_mean_size": 7.5}, "BEEF-vdW against rev-vdW-DF2": {"on_each_member's_sign": {"agree": 8, "disagree": 0}, "on_each_pair's_order": {"agree": 18, "disagree": 0, "too_close_to_tell": 10}, "mean_difference": 0.168, "mean_absolute_difference_as_percent_of_the_mean_size": 11.7, "mean_absolute_difference_in_changes_between_members_as_percent_of_their_mean_size": 8.5}}}]}